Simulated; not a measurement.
{"formula": "AgNb13O33", "space_group": "C2", "property": "effective masses", "method": {"name": "r²SCAN without spin–orbit coupling or phonons, as the bare bands' conductivity masses, averaged over each edge's carriers at 300 K", "program": "The DFT code and BoltzTraP2 26.3.1", "known_error": "We have no test on bands as narrow as its holes', whose masses depend strongly on the functional, and whose real carriers often hop as small polarons, while in our tests the electrons' masses of 12 semiconductors were 8% off HSE06's."}, "notes": ["A carrier's mass is the harmonic mean over directions.", "The distance to the next band is the least at one k-point, among the states within 0.1 eV of the edge.", "Values are capped at 50 mₑ. A heavier mass is only rough, and the interpolation's noise can make it far too light.", "Coordinates of k are in the reciprocal axes of the conventional cell.", "The remaining notes are on the crystal's structure and ground state.", "r²SCAN puts Cu's and Ag's filled d levels too high, so such a compound's gap is typically 0.8 to 1.5 eV too narrow, and can close."], "values": {"electron_mass_mₑ": 0.99, "electron_masses_by_direction_mₑ": {"along b": 0.47, "along c": 1.2, "normal to the bc plane": "over 50"}, "electron_density_of_states_mass_mₑ": 1.8, "effective_density_of_conduction_states_at_300_K_per_cm3": 6e+19, "conduction_bottom_at": "Γ", "distance_to_the_next_conduction_band_eV": 0.09, "hole_mass_mₑ": 4.3, "hole_masses_by_direction_mₑ": {"along b": 1.5, "along a": 45, "along c": "over 50"}, "hole_density_of_states_mass_mₑ": 6.8, "effective_density_of_valence_states_at_300_K_per_cm3": 4.5e+20, "valence_top_at": "near k = (0, 0.23, 0)", "distance_to_the_next_valence_band_eV": 0.23}, "structure": {"cell": {"a": 22.446, "b": 3.823, "c": 15.457, "beta": 91.89}, "sites": [["Ag", "2a", 0, 0.0021, 0], ["Nb", "2b", 0, 0.4681, 0.5], ["Nb", "4c", 0.0703, 0.5289, 0.7284], ["Nb", "4c", 0.0864, 0.5014, 0.1761], ["Nb", "4c", 0.1359, 0.5024, 0.9678], ["Nb", "4c", 0.1555, 0.5032, 0.405], ["Nb", "4c", 0.2076, 0.002, 0.1253], ["Nb", "4c", 0.2248, 0.502, 0.6374], ["O", "2b", 0, 0.9967, 0.5], ["O", "4c", 0.0114, 0.5024, 0.2098], ["O", "4c", 0.0348, 0.5093, 0.6195], ["O", "4c", 0.067, 0.5019, 0.0438], ["O", "4c", 0.0711, 0.0081, 0.7458], ["O", "4c", 0.0822, 0.501, 0.4515], ["O", "4c", 0.1, 0.5046, 0.865], ["O", "4c", 0.1092, 0.0018, 0.1624], ["O", "4c", 0.1283, 0.5023, 0.2866], ["O", "4c", 0.1521, 0.0022, 0.9965], ["O", "4c", 0.1536, 0.5036, 0.6943], ["O", "4c", 0.1793, 0.0026, 0.3998], ["O", "4c", 0.1811, 0.502, 0.1108], ["O", "4c", 0.1956, 0.5024, 0.5261], ["O", "4c", 0.2224, 0.502, 0.9309], ["O", "4c", 0.2323, 0.0022, 0.2354], ["O", "4c", 0.2492, 0.0023, 0.6377]], "relaxed_in": "r²SCAN", "starting_structure": "a guess, made by putting other elements into another crystal's structure, and relaxing or resizing it with learned potentials"}, "ground_state": {"method": "r²SCAN", "program": "dft", "energy_above_hull_meV_per_atom": 0, "magnetic_order": "none"}, "notes_on_the_results": {"notes": ["Electrons, whose edge lies at Γ: 0.47 mₑ along b, 1.16 along c and 310 normal to the bc plane, with a harmonic mean of 0.99. Their density-of-states mass, with all bands and valleys, is 1.79 mₑ. At the edge's own wavevector, the next band lies 0.19 eV higher. Among the states within 0.1 eV of the edge, that vertical distance falls to about 0.09 eV.", "Holes, whose edge lies at a point near k = (0, 0.23, 0): 1.50 mₑ along b, 44.9 along a and 3400 along c, with a harmonic mean of 4.35. Their density-of-states mass, with all bands and valleys, is 6.85 mₑ. At the edge's own wavevector, the next band lies 0.61 eV lower. Among the states within 0.1 eV of the edge, that vertical distance falls to about 0.23 eV."]}, "run_times": {"this_property": ["r²SCAN single point with band energies, 5 runs (47 atoms, 20 k-points): from 43 s (bands at 40 k-points) to 5.4 min (bands at 320 k-points) on 16 vCPUs (AMD EPYC), summing to 16 min.", "BoltzTraP2, band interpolation and Boltzmann transport (47 atoms, 5 bands, 406 irreducible k-points): 5 s on 4 vCPUs (AMD EPYC).", "Together these used 4.2 vCPU-hours."]}}